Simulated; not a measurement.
{"series": "Ordered monolayers: R = undecyl; bare Mo(110); 3.58 molecules per nm²", "what_changes": "the head", "about": "These values are gathered from the members' own records, and the series may have further members that aren't given here. A pair of members is compared in the methods that have both. The methods disagree on it if two put it in opposite orders, each by more than any stated margin, and it's otherwise too close to tell if one is within that margin. Signs are counted likewise. A percentage is null where the mean size is within the margin. Agreement between methods doesn't show that they're right.", "quantities": [{"quantity": "the energy of the equation, per molecule, in eV", "methods_and_checks": ["Plane-wave PAW DFT in VASP 6.6.1, at 0 K with no vibrations. rev-vdW-DF2 relaxed the structures, and r²SCAN+rVV10, optB88-vdW and BEEF-vdW are single points on those. These calculations missed our marks against measured monolayers, as their changes of work function are off by 69 to 87%, mostly too negative, and their energies are unchecked. A second, harder search of 55 random layers found a packing over 0.1 eV lower for 3 of them, by up to 0.3 eV (16%). It moved their changes of work function, which depend strongly on the packing, by about 0.14 eV (12%) on average, and by up to 1.6 eV."], "members": [{"member": "R–COOH → RCOO* + ½ H₂", "note": "A carboxylate has bent over, and binds through its carbon too, with two single C–O bonds. Its dipole is unlike the upright form's.", "rev-vdW-DF2": -3.24, "r²SCAN+rVV10": -3.4, "optB88-vdW": -3.6, "BEEF-vdW": -2.5}, {"member": "R–PO(OH)₂ → RPO₃H* + ½ H₂", "rev-vdW-DF2": -3.5, "r²SCAN+rVV10": -3.71, "optB88-vdW": -3.97, "BEEF-vdW": -2.82}, {"member": "R–SH → RS* + ½ H₂", "rev-vdW-DF2": -3.38, "r²SCAN+rVV10": -3.53, "optB88-vdW": -3.65, "BEEF-vdW": -2.95}], "agreement": {"margin": 0.1, "all methods": {"on_each_member's_sign": {"agree": 3, "disagree": 0}, "on_each_pair's_order": {"agree": 1, "disagree": 1, "too_close_to_tell": 1}}, "r²SCAN+rVV10 against rev-vdW-DF2": {"on_each_member's_sign": {"agree": 3, "disagree": 0}, "on_each_pair's_order": {"agree": 3, "disagree": 0}, "mean_difference": -0.173, "mean_absolute_difference_as_percent_of_the_mean_size": 5.1, "mean_absolute_difference_in_changes_between_members_as_percent_of_their_mean_size": 23.1}, "optB88-vdW against rev-vdW-DF2": {"on_each_member's_sign": {"agree": 3, "disagree": 0}, "on_each_pair's_order": {"agree": 2, "disagree": 0, "too_close_to_tell": 1}, "mean_difference": -0.367, "mean_absolute_difference_as_percent_of_the_mean_size": 10.9, "mean_absolute_difference_in_changes_between_members_as_percent_of_their_mean_size": 76.9}, "BEEF-vdW against rev-vdW-DF2": {"on_each_member's_sign": {"agree": 3, "disagree": 0}, "on_each_pair's_order": {"agree": 2, "disagree": 1}, "mean_difference": 0.617, "mean_absolute_difference_as_percent_of_the_mean_size": 18.3, "mean_absolute_difference_in_changes_between_members_as_percent_of_their_mean_size": 119.2}}}, {"quantity": "the change of work function, in eV", "methods_and_checks": ["Plane-wave PAW DFT in VASP 6.6.1, at 0 K with no vibrations. rev-vdW-DF2 relaxed the structures, and r²SCAN+rVV10, optB88-vdW and BEEF-vdW are single points on those. These calculations missed our marks against measured monolayers, as their changes of work function are off by 69 to 87%, mostly too negative, and their energies are unchecked. A second, harder search of 55 random layers found a packing over 0.1 eV lower for 3 of them, by up to 0.3 eV (16%). It moved their changes of work function, which depend strongly on the packing, by about 0.14 eV (12%) on average, and by up to 1.6 eV."], "members": [{"member": "R–COOH → RCOO* + ½ H₂", "note": "A carboxylate has bent over, and binds through its carbon too, with two single C–O bonds. Its dipole is unlike the upright form's.", "rev-vdW-DF2": -0.89, "r²SCAN+rVV10": -0.96, "optB88-vdW": -0.83, "BEEF-vdW": -0.72}, {"member": "R–PO(OH)₂ → RPO₃H* + ½ H₂", "rev-vdW-DF2": -1.66, "r²SCAN+rVV10": -1.74, "optB88-vdW": -1.63, "BEEF-vdW": -1.53}, {"member": "R–SH → RS* + ½ H₂", "rev-vdW-DF2": -1.52, "r²SCAN+rVV10": -1.59, "optB88-vdW": -1.49, "BEEF-vdW": -1.38}], "agreement": {"margin": 0.3, "all methods": {"on_each_member's_sign": {"agree": 3, "disagree": 0}, "on_each_pair's_order": {"agree": 2, "disagree": 0, "too_close_to_tell": 1}}, "r²SCAN+rVV10 against rev-vdW-DF2": {"on_each_member's_sign": {"agree": 3, "disagree": 0}, "on_each_pair's_order": {"agree": 2, "disagree": 0, "too_close_to_tell": 1}, "mean_difference": -0.0733, "mean_absolute_difference_as_percent_of_the_mean_size": 5.4, "mean_absolute_difference_in_changes_between_members_as_percent_of_their_mean_size": 1.3}, "optB88-vdW against rev-vdW-DF2": {"on_each_member's_sign": {"agree": 3, "disagree": 0}, "on_each_pair's_order": {"agree": 2, "disagree": 0, "too_close_to_tell": 1}, "mean_difference": 0.04, "mean_absolute_difference_as_percent_of_the_mean_size": 2.9, "mean_absolute_difference_in_changes_between_members_as_percent_of_their_mean_size": 3.9}, "BEEF-vdW against rev-vdW-DF2": {"on_each_member's_sign": {"agree": 3, "disagree": 0}, "on_each_pair's_order": {"agree": 2, "disagree": 0, "too_close_to_tell": 1}, "mean_difference": 0.147, "mean_absolute_difference_as_percent_of_the_mean_size": 10.8, "mean_absolute_difference_in_changes_between_members_as_percent_of_their_mean_size": 5.2}}}]}